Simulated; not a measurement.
{"series": "The 180° wall on (100), with the tetragonal pattern reversed and the polar layers in register, moving so that the threefold oxygens pass through the cations' plane, into the next tetrahedron along c, with Ce in place of a cation, neutral, at (0, 0, 0) of the non-polar parent's cell, in a supercell of 192 sites", "what_changes": "the crystal", "about": "These values are gathered from the members' own records, and the series may have further members that aren't given here. A pair of members is compared in the methods that have both. The methods disagree on it if two put it in opposite orders, each by more than any stated margin, and it's otherwise too close to tell if one is within that margin. Signs are counted likewise. A percentage is null where the mean size is within the margin. Agreement between methods doesn't show that they're right.", "quantities": [{"quantity": "the defect's binding energy to the wall, in eV", "methods_and_checks": ["Plane-wave PAW DFT at 0 K in the DFT code. The structures are r²SCAN+rVV10's, and the other methods are single points on those, scaled to their own lattices. No measured binding energy was found. In cells of 1.5 to 2.25 times the area, those of 54 cases in wurtzites changed on average by 7% of their mean size (one more took another form), three in PbTiO₃ by 27% and nine in HfO₂ by 23%."], "members": [{"member": "HfO₂", "r²SCAN+rVV10": 0.285, "r²SCAN": 0.286, "PBEsol": 0.247, "LDA": 0.256, "HSE06": 0.265}, {"member": "Hf₀.₅Zr₀.₅O₂ (ordered, in planes that alternate along c)", "note": "At 1 of its places the flat wall was no minimum, and all or part of it moved with no barrier.", "r²SCAN+rVV10": 0.254, "r²SCAN": 0.255, "PBEsol": 0.222, "LDA": 0.229, "HSE06": 0.245}], "agreement": {"margin": 0.02, "all methods": {"on_each_member's_sign": {"agree": 2, "disagree": 0}, "on_each_pair's_order": {"agree": 0, "disagree": 0, "too_close_to_tell": 1}}, "r²SCAN against r²SCAN+rVV10": {"on_each_member's_sign": {"agree": 2, "disagree": 0}, "on_each_pair's_order": {"agree": 1, "disagree": 0}, "mean_difference": 0.001, "mean_absolute_difference_as_percent_of_the_mean_size": 0.4, "mean_absolute_difference_in_changes_between_members_as_percent_of_their_mean_size": 0.0}, "PBEsol against r²SCAN+rVV10": {"on_each_member's_sign": {"agree": 2, "disagree": 0}, "on_each_pair's_order": {"agree": 1, "disagree": 0}, "mean_difference": -0.035, "mean_absolute_difference_as_percent_of_the_mean_size": 13.0, "mean_absolute_difference_in_changes_between_members_as_percent_of_their_mean_size": 19.4}, "LDA against r²SCAN+rVV10": {"on_each_member's_sign": {"agree": 2, "disagree": 0}, "on_each_pair's_order": {"agree": 1, "disagree": 0}, "mean_difference": -0.027, "mean_absolute_difference_as_percent_of_the_mean_size": 10.0, "mean_absolute_difference_in_changes_between_members_as_percent_of_their_mean_size": 12.9}, "HSE06 against r²SCAN+rVV10": {"on_each_member's_sign": {"agree": 2, "disagree": 0}, "on_each_pair's_order": {"agree": 0, "disagree": 0, "too_close_to_tell": 1}, "mean_difference": -0.0145, "mean_absolute_difference_as_percent_of_the_mean_size": 5.4, "mean_absolute_difference_in_changes_between_members_as_percent_of_their_mean_size": 35.5}}}, {"quantity": "the highest climb to pass the defect, in the harder direction, less the clean wall's barrier, in eV", "methods_and_checks": ["Plane-wave PAW DFT at 0 K in the DFT code. The structures are r²SCAN+rVV10's, and the other methods are single points on those, scaled to their own lattices. These barriers are for a periodic cell, and none has been checked against a measurement. In AlN eight defects' effects on one changed by 100% of their mean size, on average, in a cell of twice the area."], "members": [{"member": "HfO₂", "r²SCAN+rVV10": 0.333, "r²SCAN": 0.338, "PBEsol": 0.293, "LDA": 0.299, "HSE06": 0.316}, {"member": "Hf₀.₅Zr₀.₅O₂ (ordered, in planes that alternate along c)", "note": "At 1 of its places the flat wall was no minimum, and all or part of it moved with no barrier.", "r²SCAN+rVV10": 0.302, "r²SCAN": 0.305, "PBEsol": 0.264, "LDA": 0.271, "HSE06": 0.293}], "agreement": {"margin": 0.02, "all methods": {"on_each_member's_sign": {"agree": 2, "disagree": 0}, "on_each_pair's_order": {"agree": 1, "disagree": 0}}, "r²SCAN against r²SCAN+rVV10": {"on_each_member's_sign": {"agree": 2, "disagree": 0}, "on_each_pair's_order": {"agree": 1, "disagree": 0}, "mean_difference": 0.004, "mean_absolute_difference_as_percent_of_the_mean_size": 1.3, "mean_absolute_difference_in_changes_between_members_as_percent_of_their_mean_size": 6.5}, "PBEsol against r²SCAN+rVV10": {"on_each_member's_sign": {"agree": 2, "disagree": 0}, "on_each_pair's_order": {"agree": 1, "disagree": 0}, "mean_difference": -0.039, "mean_absolute_difference_as_percent_of_the_mean_size": 12.3, "mean_absolute_difference_in_changes_between_members_as_percent_of_their_mean_size": 6.5}, "LDA against r²SCAN+rVV10": {"on_each_member's_sign": {"agree": 2, "disagree": 0}, "on_each_pair's_order": {"agree": 1, "disagree": 0}, "mean_difference": -0.0325, "mean_absolute_difference_as_percent_of_the_mean_size": 10.2, "mean_absolute_difference_in_changes_between_members_as_percent_of_their_mean_size": 9.7}, "HSE06 against r²SCAN+rVV10": {"on_each_member's_sign": {"agree": 2, "disagree": 0}, "on_each_pair's_order": {"agree": 1, "disagree": 0}, "mean_difference": -0.013, "mean_absolute_difference_as_percent_of_the_mean_size": 4.1, "mean_absolute_difference_in_changes_between_members_as_percent_of_their_mean_size": 25.8}}}]}